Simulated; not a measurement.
{"property": "nucleation of a metal on a surface: a small cluster", "metal": "Ta", "atoms": 3, "substrate": "hydroxylated monoclinic HfO₂(-111), with 2.3 terminal OH and 2.3 bridging OH per nm²", "series": ["Ta clusters on hydroxylated monoclinic HfO₂(-111), with 2.3 terminal OH and 2.3 bridging OH per nm², by the number of atoms", "Clusters of 3 atoms on hydroxylated monoclinic HfO₂(-111), with 2.3 terminal OH and 2.3 bridging OH per nm², by the metal", "Clusters of 3 Ta atoms, by the substrate"], "slab": "The slab was cut from the bulk crystal, with 3 trilayers, of which the lowest is held. Water was split on it, at places that were sought with the learned potential PET-MAD and ranked in r²SCAN+rVV10. Its back has the same ending, which is held too. Its cell has 126 atoms. A terminal OH can lean over to bridge two Hf at almost no change of energy, so an adsorbate can move it. On the like face of ZrO₂ every OH is bridging.", "method": "Plane-wave PAW DFT, with a dipole correction, a 2×2 k-mesh and 0.03 eV of Gaussian smearing, from which the energies are extrapolated to none. r²SCAN+rVV10 (cutoff 570 eV) chose the structures. PBEsol (510 eV) and rev-vdW-DF2 (510 eV) relaxed those again wherever they give a value, with no wider search. All are on r²SCAN+rVV10's lattice. In the DFT code each final energy had a search for lower electronic states with collinear spins, which doesn't try every magnetic order. There is no spin–orbit, zero-point or thermal term, and no vibrations were calculated. The free atom is in each method's lowest state, which needn't be the real atom's.", "search": "The learned potentials PET-MAD-S v1.6.0 and PET-OMat-S v1.0.0 (with D3) and a third one relaxed 530 random, grown and altered starts, and any that split or came within 4.3 Å of its periodic image was dropped. r²SCAN+rVV10 at 450 eV on a 1×1 k-mesh shifted off Γ began to relax 8 of their low structures, and went on with 4, of which 2 had the full settings. A potential also chose some of the relaxations' steps, but every structure here ends on DFT's own forces (at most 0.06 eV/Å, or 0.08 in the other relaxed methods).", "definitions": "On the learned potentials most of this metal's clusters break bonds of this surface, so flat and heaped ones aren't compared. The energies are of the lowest structure that was met by relaxing clusters onto the surface, and include any reaction, so the binding against free atoms is only a lower bound. A positive binding is a gain.", "known_errors": "This method missed our own marks against measurements. In r²SCAN+rVV10, dimers' binding on metals had a median error of 47% (0.09 eV; always guessing the measured median gives 34%), too strong in 6 of 14, with the right sign in 10 of 11 changes over 0.1 eV. Lone atoms' binding, nearly all on metals, had a median error of 26% (0.53 eV; always guessing the measured median gives 15%), too strong in 21 of 26, with the right sign in 48 of 62 changes over 0.1 eV. Whether the flat cluster of six is the lower gave the observed wetting in 50 of 59 pairs, and wrongly said 'wets' in 9 and 'does not wet' in 0, while guessing that metals alone are wetted gets 50. No nitride, silica or passivated face was among these. A search of twice the effort from another seed, on 5 random pairs of this sort, ended over 0.1 eV lower for 3 of 10 structures and as much higher for 1 (by at most 0.6 eV, or 4% of that one's binding against free atoms).", "doubts": ["Some of these results are doubtful; see the notes after them."], "energies_eV": {"energy per atom over the bulk metal": {"r²SCAN+rVV10": 2.03, "PBEsol": 2.16, "rev-vdW-DF2": 1.92}, "binding per atom, against free atoms": {"r²SCAN+rVV10": 6.28, "PBEsol": 6.77, "rev-vdW-DF2": 6.33}}, "structures_in_r²SCAN+rVV10": {"surface_cell_ang": [[11.87, 0.0], [-4.94, 11.03]], "lowest": {"shape": "planar", "distances_between_neighbours_ang": [2.5, 2.51, 2.62], "each_atom's_nearest_in_the_slab_ang": ["O 1.86, H 1.93", "H 1.95, O 1.95, H 1.98", "H 1.95, O 2.04"], "heights_over_the_clean_slab's_highest_atom_but_H_ang": [1.42, 1.16, 0.89], "slab_bonds_parted": {"H–O": 2}, "largest_move_of_a_slab_atom_but_H_ang": 0.79, "bader_charge_e": 2.61, "atoms'_Hirshfeld_moments_muB": [0.0, 0.2, 0.6], "moment_of_the_cell_muB": 1.0, "highest_filled_and_lowest_empty_level_on_the_mesh_from_the_vacuum_eV": [-3.99, -3.11], "binding_within_the_cluster_lifted_off_and_frozen_eV": 9.12, "binding_of_that_frozen_cluster_to_the_slab_eV": 9.71, "distance_to_its_periodic_image_ang": 9.5, "atoms_from_its_middle_ang": ["Ta 1.02 1.04 0.26", "Ta 0.41 -1.36 0.00", "Ta -1.43 0.32 -0.27"], "nearest_slab_atoms_ang": ["O 2.23 1.31 -1.13", "H 1.24 -0.40 1.52", "H -1.30 -1.23 0.92", "O 1.00 -1.93 -1.77", "O -1.86 0.95 -2.16", "Hf -0.66 -1.05 -2.84"]}}, "lone_adatom": {"in_r²SCAN+rVV10": {"each_atom's_nearest_in_the_slab_ang": ["O 1.88, O 2.06, O 2.08"], "heights_over_the_clean_slab's_highest_atom_but_H_ang": [0.14], "slab_bonds_parted": {"Hf–O": 3, "H–O": 1}, "largest_move_of_a_slab_atom_but_H_ang": 3.79, "bader_charge_e": 0.98, "atoms'_Hirshfeld_moments_muB": [0.8], "moment_of_the_cell_muB": 1.0, "highest_filled_and_lowest_empty_level_on_the_mesh_from_the_vacuum_eV": [-3.17, -2.19]}}, "free_atom's_unpaired_electrons": {"r²SCAN+rVV10": 3.0, "PBEsol": 3.0, "rev-vdW-DF2": 3.0, "HSE06+D3(BJ)": 3.0}, "bulk_metal_cohesive_energy_eV": {"r²SCAN+rVV10": 8.3, "PBEsol": 8.93, "rev-vdW-DF2": 8.26}, "clean_slab_in_r²SCAN+rVV10": {"band_edges_from_the_vacuum_on_a_2x2_mesh_through_Gamma_eV": [-7.01, -2.15]}, "other_runs": "Those of the lone adatom, the clean slab and the other references are in this pair's record of two atoms, and each smaller cluster's in its own.", "notes_on_the_results": {"doubts": ["Under the lone adatom, a slab atom over 4.5 Å away moved by 1.8 Å, so its energy may include a change of the surface itself.", "Where a surface reacts, a wider search often finds a lower lone adatom, and this one has had none. So no binding of a lone adatom, or against one, is given.", "On the learned potentials, bonds of the slab parted under 59% of the clusters of four that were let down on it. Such structures are many, so a lower one may well have been missed, for the lone adatom too."]}, "run_times": ["relaxations with a learned potential, and not DFT, 2 runs (129 atoms): 13 to 14 s each on one shared H100.", "search for a cluster's structures on the learned potential PET-MAD-S v1.6.0 (129 atoms): 2,687 s on 8 vCPUs (AMD EPYC).", "search for a cluster's structures on the learned potential PET-OMat-S v1.0.0 (129 atoms): 2,020 s on 8 vCPUs (AMD EPYC).", "r²SCAN+rVV10 points of a first look at a cluster, in the DFT code, 6 runs (129 atoms): 533 to 775 s each on 8 vCPUs (AMD EPYC 9755, Intel Xeon).", "r²SCAN+rVV10 points of a first look at a cluster (first steps chosen on PET-MAD-S v1.6.0, corrected to them), in the DFT code (129 atoms): 1,066 s on 8 vCPUs (AMD EPYC).", "r²SCAN+rVV10 points of a first look at a cluster (first steps chosen on PET-OMat-S v1.0.0, corrected to them), in the DFT code (129 atoms): 840 s on 8 vCPUs (AMD EPYC).", "r²SCAN+rVV10 points that relax a cluster, in the DFT code, 3 runs (129 atoms): 418 to 653 s each on 8 vCPUs (AMD EPYC).", "r²SCAN+rVV10 points that relax a cluster (first steps chosen on PET-MAD-S v1.6.0, corrected to them), in the DFT code (129 atoms): 486 s on 8 vCPUs (AMD EPYC).", "r²SCAN+rVV10 points that relax a cluster, with the search for lower states, in the DFT code, 2 runs (129 atoms): 1,248 to 1,425 s each on 16 vCPUs (AMD EPYC).", "PBEsol points that relax a cluster, with the search for lower states, in the DFT code (129 atoms): 809 s on 16 vCPUs (AMD EPYC).", "rev-vdW-DF2 points that relax a cluster, with the search for lower states, in the DFT code (129 atoms): 906 s on 16 vCPUs (Intel Xeon).", "r²SCAN+rVV10 single points of a cluster lifted off its slab, with the search for lower states, in the DFT code (3 atoms): 551 s on 8 vCPUs (Intel Xeon)."]}